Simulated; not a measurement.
{"formula": "Cu5Si2Se7", "space_group": "C2", "property": "Bader charges", "method": {"name": "r²SCAN, with Bader's analysis of the density", "program": "our DFT code", "known_error": "In our tests on over 100 crystals, our DFT code's and VASP's mean charges of an element differed by 0.01 e in the median, and by about 0.3 e at most, in perchlorates, where our DFT code's match a calculation with all the electrons."}, "notes": ["A Bader charge is not an oxidation state: in a salt it's usually smaller, and in an alloy it also counts how the atoms share the space.", "Our own script averages the atoms' charges, and gives any maximum of the density on a bond between two like atoms of a non-metal or metalloid to those atoms.", "Electrons between the atoms, as in an electride, count as an atom's unless the density has a maximum there."], "structure": {"cell": {"a": 12.173, "b": 5.563, "c": 8.602, "beta": 98.47}, "sites": [["Cu", "2a", 0, 0, 0], ["Cu", "4c", 0.1422, 0.0184, 0.4336], ["Cu", "4c", 0.2109, 0.5086, 0.1412], ["Si", "4c", 0.0733, 0.4949, 0.7181], ["Se", "2b", 0, 0.7447, 0.5], ["Se", "4c", 0.0677, 0.2609, 0.216], ["Se", "4c", 0.1424, 0.7506, 0.9185], ["Se", "4c", 0.2154, 0.2705, 0.6473]], "relaxed_in": "r²SCAN", "starting_structure": "a guess, made by putting other elements into another crystal's structure, and relaxing or resizing it with learned potentials"}, "values": {"mean_charges_e": {"Cu": 0.45, "Si": 2.01, "Se": -0.89}, "mean_basin_volumes_Å3": {"Cu": 14.8, "Si": 9.8, "Se": 27.8}}, "ground_state": {"method": "r²SCAN", "program": "our DFT code", "energy_above_hull_meV_per_atom": 1, "magnetic_order": "none"}, "run_times": {"this_property": ["Our DFT code, r²SCAN single point with Bader charges (14 atoms, 360 k-points): 51 s on 16 vCPUs (AMD EPYC)."]}}